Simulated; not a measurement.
{"title": "Li dissolved in V₂AlC", "series": ["Guests in V₂AlC, between the sites", "Guests in V₂AlC, on the Al site", "Guests in V₂AlC, on the V site", "Li in conducting carbides, between the sites", "Li in conducting carbides, on a metal's site"], "method": "Plane-wave PAW DFT in our DFT code, in a neutral periodic cell of the ideal crystal, of fixed size, at 0 K, with no zero-point energy or spin–orbit coupling. The learned potential PET-OMat-S 1.0 proposed starting structures, and gives none of the values. r²SCAN relaxed them with quicker settings: a 2×2×2 k-mesh, a smearing of 0.2 eV, coarser grids, larger cores for a host's late metals, and plane waves that fade out around 390 eV. r²SCAN's energies are single points at those structures, on a 6×6×5 mesh (interpolated from a coarser one) with that cutoff at 390 eV and a search for lower electronic and magnetic states, and are extrapolated from a smearing of 0.1 eV to none. PBEsol, RPBE and optB86b-vdW gave single points on the coarse mesh, with spin only where r²SCAN has moments and with those structures stretched to each one's own lattice, and take r²SCAN's correction for the mesh.", "definitions": "A solution energy is that of putting one guest atom in the crystal, and is positive where that costs energy. The guest comes from body-centred cubic Li. A removed host atom joins its own pure element (body-centred cubic V; face-centred cubic Al; diamond), so energies for different sites aren't for one equilibrium. A relaxation volume is by how much the defect would swell the crystal at a fixed shape (which the bulk modulus also assumes), from the cell's pressure. The strain energy is roughly what that swelling would take off the solution energy, and hasn't been taken off.", "known_errors": "These solution energies haven't been checked against measurements. In tests, a final mesh 1.6 times as dense moved 9 solution energies by 0.03 eV on average (0.9% of their size, and 0.06 eV at most). Cells of twice the size moved 15 solution energies by 0.05 eV on average (1.4% of their size, and 0.19 eV at most). VASP in our DFT code's place moved 9 solution energies by 0.01 eV on average (0.3% of their size, and 0.03 eV at most).", "host": {"name": "V₂AlC", "structure": "layered MAX phase", "space_group": "P6_3/mmc (194)", "r²SCAN lattice constants, Å": [2.886, 2.886, 13.119], "r²SCAN bulk modulus, GPa": 185, "supercell": "128 sites, at least 11.54 Å from their images", "formation energy, eV per atom": {"r²SCAN": -0.62, "PBEsol": -0.58, "RPBE": -0.56, "optB86b-vdW": -0.57}}, "sites": {"on the V site": {"solution energy, eV": {"against pure V": {"r²SCAN": 1.91, "PBEsol": 2.06, "RPBE": 1.84, "optB86b-vdW": 1.91}}, "agreement": "r²SCAN, PBEsol, RPBE and optB86b-vdW put it from 1.84 to 2.06 eV, a spread of 12% of r²SCAN's value.", "in r²SCAN": {"guest's nearest atoms' distances, Å": {"C": [2.06, 2.06, 2.06]}, "guest's moment, μB": 0.0, "relaxation volume, Å³": 1.6, "those distances in the perfect crystal, Å": {"C": [2.01, 2.01, 2.01]}, "guest's distance from the site, Å": 0.01, "largest move of a host atom, Å": 0.05, "strain energy of the fixed cell, eV": 0.0, "atoms around the guest (x y z from it, Å)": "C -1.48 0.86 -1.15; C 0.00 -1.71 -1.15; C 1.48 0.86 -1.15; Al 0.00 1.67 2.16; Al 1.44 -0.83 2.16; Al -1.44 -0.83 2.16; V -1.42 -0.82 -2.23; V 1.42 -0.82 -2.24; V 0.00 1.64 -2.24; V 1.45 2.48 -0.03; V 2.87 0.02 -0.03; V -1.42 -2.50 -0.03; V -2.88 0.02 -0.03; V 1.42 -2.50 -0.03; V -1.45 2.48 -0.03"}}, "on the Al site": {"solution energy, eV": {"against pure Al": {"r²SCAN": 1.39, "PBEsol": 1.33, "RPBE": 1.21, "optB86b-vdW": 1.31}}, "agreement": "r²SCAN, PBEsol, RPBE and optB86b-vdW put it from 1.21 to 1.39 eV, a spread of 13% of r²SCAN's value.", "in r²SCAN": {"guest's nearest atoms' distances, Å": {"V": [2.75, 2.75, 2.75, 2.75, 2.75, 2.75], "Al": [2.83, 2.83, 2.83, 2.83, 2.83, 2.83]}, "guest's moment, μB": 0.0, "relaxation volume, Å³": 1.0, "those distances in the perfect crystal, Å": {"V": [2.72, 2.72, 2.72, 2.72, 2.72, 2.72], "Al": [2.89, 2.89, 2.89, 2.89, 2.89, 2.89]}, "guest's distance from the site, Å": 0.0, "largest move of a host atom, Å": 0.05, "strain energy of the fixed cell, eV": 0.0, "atoms around the guest (x y z from it, Å)": "V 1.45 0.84 -2.18; V 1.45 0.84 2.18; V -1.45 0.84 2.18; V 0.00 -1.68 -2.18; V -1.45 0.84 -2.18; V 0.00 -1.68 2.18; Al 1.42 2.45 0.00; Al 2.83 0.01 0.00; Al -1.42 2.45 0.00; Al 1.41 -2.46 0.00; Al -2.83 0.01 0.00; Al -1.41 -2.46 0.00"}}, "added, as an interstitial": {"solution energy, eV": {"r²SCAN": 2.73, "PBEsol": 2.66, "RPBE": 2.6, "optB86b-vdW": 2.58}, "agreement": "r²SCAN, PBEsol, RPBE and optB86b-vdW put it from 2.58 to 2.73 eV, a spread of 5% of r²SCAN's value.", "in r²SCAN": {"form": "The guest lies off the sites, 1.67 Å from the nearest.", "guest's nearest atoms' distances, Å": {"Al": [2.09, 2.09, 2.09], "V": [2.69, 2.69, 2.69, 2.7, 2.7, 2.7]}, "guest's moment, μB": 0.0, "relaxation volume, Å³": 9.2, "atoms around the guest (x y z from it, Å)": "Al 0.01 -2.09 0.00; Al -1.80 1.05 0.00; Al 1.81 1.04 0.00; V -1.44 -0.83 -2.12; V 0.00 1.67 -2.12; V 1.44 -0.83 -2.12; V -1.44 -0.83 2.12; V 0.00 1.67 2.12; V 1.44 -0.83 2.12; C 0.00 0.00 -3.24; C 0.00 0.00 3.25; Al -2.89 -1.67 0.00; Al 0.00 3.35 0.00; Al 2.90 -1.67 0.00", "strain energy of the fixed cell, eV": 0.03}}}, "run_times": ["r²SCAN relaxation of the perfect supercell, in our DFT code (128 atoms): 65 s on 16 vCPUs (AMD EPYC).", "r²SCAN single points at the full cutoff, on the fine mesh with a search for lower electronic states, and on the coarse mesh, in our DFT code (128 atoms): 1,558 s on 16 vCPUs (AMD EPYC).", "single points in PBEsol, RPBE, optB86b-vdW, in our DFT code (128 atoms): 207 s on 8 vCPUs (AMD EPYC).", "relaxations of a reference crystal or molecule in each functional, in our DFT code, 10 runs (1 to 8 atoms): 4 to 51 s each on 8 vCPUs (AMD EPYC, Intel Xeon).", "a search for single sites' forms with the learned potential PET-OMat-S 1.0, which only proposes structures, 2 runs (128 atoms): 56 to 88 s each on 4 vCPUs (AMD EPYC, Intel Xeon).", "r²SCAN relaxations of one site, in our DFT code, 2 runs (128 atoms): 94 to 179 s each on 8 vCPUs (AMD EPYC 9755, Intel Xeon Platinum 8488C).", "r²SCAN single points at the full cutoff, on the fine mesh with a search for lower electronic states, and on the coarse mesh, in our DFT code, 5 runs (128 to 129 atoms): 34 to 85 s each on one H100.", "single points in PBEsol, RPBE, optB86b-vdW, in our DFT code, 3 runs (128 to 129 atoms): 10 to 53 s each on one H100.", "a search for forms and paths with the learned potential PET-OMat-S 1.0, which only proposes structures (129 atoms): 931 s on 8 vCPUs (AMD EPYC).", "a stretch of the search for the lowest path, which is many r²SCAN relaxations and elastic bands, in our DFT code (129 atoms): 420 s on one H100."]}